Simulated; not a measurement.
{"formula": "Sn(AsO4)F", "space_group": "Pnma", "property": "orbital make-up of the electronic states", "method": {"name": "r²SCAN, with Löwdin's projections of the states", "program": "our DFT code", "known_error": "In our tests on 61 crystals, our DFT code and VASP agreed within 0.05 eV on a centre and 1 point on a share nine times in ten, but another choice of orbitals often changes a share by 10 to 60% of itself, and typically moves a centre by 0.1 eV, or by 0.3 for an early metal's d and 0.7 for a metal's p."}, "notes": ["Our DFT code projects the states on free atoms' orbitals, made orthogonal by Löwdin's method, and our own script averages over energy, so counts and shares are approximate.", "A shell's centre is the mean energy of the middle 80% of its filled states, over all its element's atoms, and its marks are the means around their 10% and 90% points. Its count includes its share of the bonds, so a formally empty shell has one too.", "What a shell has below the lowest energy that is counted, as in the 2s bands of N, O and F, is left out, so its count can be short.", "Energies are from the valence-band top, and states are counted down to −12 eV, or −17 for Sn 5s and As 4s. A shell may have gaps between its marks, so its centre is a mean and needn't be a level. Weight in a distant band can pull a mark far out, and the centre too.", "The shares of the highest filled and the lowest empty state are means over any states that are degenerate with them. Those within 0.3 eV can differ, since a flatter band nearby can outweigh that state.", "The rest of the states lies in shells that aren't named, such as most elements' outer s, or in no orbital, as between the atoms.", "These states are calculated without spin–orbit coupling, which would split Sn 5p.", "The remaining notes are on the crystal's structure and ground state.", "The gap in r²SCAN is typically 20 to 30% too narrow, by our tests."], "values": {"filled_shells": {"Sn 5s": {"electrons_per_atom": 0.6, "centre_eV": -7.43, "lower_mark_eV": -9.4, "upper_mark_eV": -3.5}, "Sn 5p": {"electrons_per_atom": 0.8, "centre_eV": -4.73, "lower_mark_eV": -7.6, "upper_mark_eV": -1.7}, "As 4s": {"electrons_per_atom": 0.5, "centre_eV": -8.52, "lower_mark_eV": -9.5, "upper_mark_eV": -6.0}, "As 4p": {"electrons_per_atom": 1.2, "centre_eV": -4.47, "lower_mark_eV": -6.3, "upper_mark_eV": -2.2}, "O 2p": {"electrons_per_atom": 5.0, "centre_eV": -2.05, "lower_mark_eV": -6.2, "upper_mark_eV": -0.4}, "F 2p": {"electrons_per_atom": 5.6, "centre_eV": -3.8, "lower_mark_eV": -6.1, "upper_mark_eV": -2.2}}, "shares_within_0.3_eV_of_the_valence_band_top_percent": {"O 2p": 97, "F 2p": 1, "the rest": 2}, "shares_within_0.3_eV_of_the_conduction_band_bottom_percent": {"Sn 5s": 42, "O 2p": 18, "As 4s": 17, "As 4p": 1, "F 2p": 1, "Sn 5p": 1, "the rest": 19}, "shares_of_the_highest_filled_state_percent": {"O 2p": 98, "the rest": 2}, "shares_of_the_lowest_empty_state_percent": {"Sn 5s": 44, "As 4s": 18, "O 2p": 16, "As 4p": 1, "F 2p": 1, "the rest": 20}}, "structure": {"cell": {"a": 7.867, "b": 6.596, "c": 7.503}, "sites": [["Sn", "4c", 0.1234, 0.25, 0.2479], ["As", "4c", 0.3732, 0.25, 0.8711], ["O", "4c", 0.0532, 0.25, 0.5062], ["O", "4c", 0.1934, 0.25, 0.9911], ["O", "8d", 0.1262, 0.5519, 0.2312], ["F", "4c", 0.3732, 0.25, 0.3324]], "relaxed_in": "r²SCAN", "starting_structure": "a guess, made by putting other elements into another crystal's structure, and relaxing or resizing it with learned potentials"}, "ground_state": {"method": "r²SCAN", "program": "our DFT code", "energy_above_hull_meV_per_atom": 0, "magnetic_order": "none"}, "run_times": {"this_property": ["Our DFT code, r²SCAN single point with density of states (28 atoms, 4×4×4 k-mesh, 504-point k-mesh for the density of states): 53 s on 16 vCPUs (AMD EPYC)."]}}